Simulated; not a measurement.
{"property": "cleavage", "host": "AlP", "host_structure": "zinc-blende", "plane": "(1 1 1)", "series": ["The cleavage of zinc-blende AlP", "The cleavage of zinc-blende crystals on (1 1 1)"], "definition": "The work of separation is the energy to part the crystal at a cut, per unit area, and so is the sum of the two new faces' energies. The rigid one moves the two sides apart with no atom relaxed, and the traction is its slope with the opening. The cut is the one with the lowest relaxed work that was found in the plane's own cell, and the lowest work also counts any wider cell that was searched. Griffith's toughness is the stress intensity at which a sharp mode-I crack on this plane releases the lowest work, by anisotropic elasticity in plane strain. It is given as a range over the directions of the crack's front. It leaves out lattice trapping and plastic flow, so a ductile metal's real toughness is far higher. The z axis is the plane's normal, so a slab's upper face is (1 1 1).", "method": "r²SCAN in VASP 6.6.1 (a patched build), on 12 atoms that are 19.0 Å thick, in a cell of 3.87 × 3.87 Å at 60°, with about 12.5 Å of vacuum once they're apart. The learned potential PET-MAD ranked 3 cuts of the plane's own cell, and searched the lowest for other forms, in 62 relaxations from shakes and bursts of heat. It searched 1 doubled cell and the 2×2 one likewise, for reconstructions and stepped cuts, in 3539 more. r²SCAN then relaxed the starts that are listed, and every value and structure here is DFT's. No atom was added or removed, and a reconstruction of a longer period would be missed. Proposed forms in which a layer peels off were left out, since in a metastable crystal they begin another phase. So were clean faces on which the search's heat or hard shakes had put an atom on another element's site, or sunk one metal below another, which takes diffusion. The slab's middle, with 4 of its atoms, was held as in the crystal. The rest was relaxed on 36 k-points, and the energy is on 100 k-points, with Gaussian smearing of 0.1 eV and, where its faces differ, a dipole correction. A relaxation had that only if the slab has a gap and its two vacuum levels differ by over 1 eV. The closed cell has the same points in the plane, and its cut was opened by lengthening its third vector, with fewer points along that as it opens. All values are from plane waves to 600 eV and the PAW datasets Al and P_h. Stresses were corrected for the basis's Pulay stress. Moments, parallel on each face, were tried on the atoms that lose bonds, in the rigid cut and in any low slab with a gap under 0.6 eV. A magnetic state is given if it's over 4 meV lower, so where moments are just setting in, a traction can be too high by a few per cent of the peak. PBEsol and r²SCAN+rVV10 repeated the key energies, and the traction at r²SCAN's peak, as single points on its structures, strained to their own lattices, but for r²SCAN+rVV10, which is on r²SCAN's. HSE06 repeated the relaxed work on the unstrained structures and 16 k-points, with r²SCAN's change to the finer mesh added. The other functionals had the starting moments of r²SCAN's magnetic states, and tried no others. Bader's charges are from critic2. Neighbours are listed out to 2.89 Å, or to 1.22 times the nearest one's distance if that is more, and gaps are those on the k-mesh. There is no spin–orbit coupling, zero-point motion or temperature.", "known_errors": "On the cases calculated so far, the main method missed its check against published measurements, most of them taken from abstracts or at second hand: Griffith's toughness was off by 31% (0.18 MPa√m) at the median of 37 measured planes of brittle crystals, and too low in 25, and the order was right in 92% of the pairs whose measurements differ by over 30%. The plane of lowest toughness was one that is seen to cleave most readily in 36 of 47 crystals. In a sample of planes, a finer k-mesh or a thicker slab moved the work by under 1%, but by 3% where a face reconstructs deeply. Single points in a second code, our DFT code, on the same structures gave most works within 2%, and all within about 4%. With dispersion a slab still attracts its images: twice the vacuum raised such functionals' works by up to 0.013 J/m², which is 3% of a layered crystal's. A harder search of the wider cells was then added wherever a wider form competes, except in metallic elements, but such a plane may have a still lower one. The traction is that of the cut of the lowest rigid work, and on the learned potential another cut's peak is over 10% lower in 4% of planes.", "doubts": ["Some of these results are doubtful; see the notes after them."], "rigid_work_of_separation_J_per_m2": {"r2SCAN": 3.72, "PBEsol": 3.64, "r2SCAN+rVV10": 3.95}, "relaxed_work_of_separation_J_per_m2": {"r2SCAN": 3.63, "PBEsol": 3.56, "r2SCAN+rVV10": 3.87, "HSE06": 3.73}, "relaxed_work_of_separation_in_a_wider_cell_J_per_m2": {"r2SCAN": 2.43, "PBEsol": 2.24, "r2SCAN+rVV10": 2.67, "HSE06": 2.36}, "agreement_on_the_lowest_work": "The methods span 0.43 J/m², or 18% of their mean size.", "peak_traction_GPa": {"r2SCAN": 21.9, "PBEsol": 20.8, "r2SCAN+rVV10": 22.4}, "agreement_on_the_traction": "The methods span 1.6 GPa, or 7% of their mean size.", "opening_at_the_peak_r2SCAN_ang": 0.64, "Griffith_toughness_r2SCAN_MPa_sqrt_m": [0.59, 0.6], "stiffness_along_the_normal_r2SCAN_GPa": 181, "cut": {"bonds_broken_in_the_cell": "1 Al–P of 2.37 Å", "outermost_atoms": "1 Al on the upper face and 1 P on the lower", "gap_between_its_atomic_planes_ang": 2.37, "bonds_broken_per_nm2": 7.7, "rigid_work_per_broken_bond_r2SCAN_eV": 3.01}, "perfect_crystal_r2SCAN": {"space_group": "F-43m (216)", "conventional_cell_to_which_the_indices_refer": {"a_ang": 5.474}, "gap_eV": 1.92, "atoms": [{"element": "P", "neighbours_ang": "4 Al at 2.370", "bader_charge_e": -2.13}, {"element": "Al", "neighbours_ang": "4 P at 2.370", "bader_charge_e": 2.13}]}, "rigid_opening_r2SCAN": {"columns": ["opening_ang", "energy_J_per_m2", "traction_GPa", "gap_eV", "largest_moment_muB"], "rows": ["0 | 0.0 | 0.0 | 1.92 | –", "0.15 | 0.097 | 11.7 | 1.88 | –", "0.3 | 0.326 | 18.0 | 1.74 | –", "0.45 | 0.621 | 20.9 | 1.55 | –", "0.6 | 0.944 | 21.9 | 1.34 | –", "0.64 | 1.032 | 21.9 | 1.29 | –", "0.8 | 1.38 | 21.4 | 1.07 | –", "1.05 | 1.892 | 19.3 | 0.76 | –", "1.4 | 2.507 | 15.7 | 0.38 | –", "1.9 | 3.077 | 8.02 | 0.2 | 0.12", "2.6 | 3.458 | 3.33 | 0.18 | 0.14", "3.6 | 3.644 | 0.67 | 0.06 | 0.15", "apart | 3.715 | – | 0.0 | 0.16"]}, "starts_on_the_coarser_mesh_r2SCAN": [{"start": "the rigid cut", "work_J_per_m2": 4.03}, {"start": "the potential's lowest", "work_J_per_m2": 3.9}, {"start": "a trial of moments", "work_J_per_m2": 3.63, "ended": "as the one given"}, {"start": "a trial of moments", "work_J_per_m2": 3.64}, {"start": "a shake of the best", "work_J_per_m2": 3.63}, {"start": "the potential's lowest", "cells": 4, "cut": "another, which is stepped", "work_J_per_m2": 2.49}, {"start": "the potential's lowest", "cells": 4, "cut": "another, which is stepped", "work_J_per_m2": 2.91}, {"start": "the potential's lowest", "cells": 4, "work_J_per_m2": 3.5}, {"start": "a trial of moments", "cells": 4, "work_J_per_m2": 3.47}, {"start": "a shake of the best", "cells": 4, "cut": "another, which is stepped", "work_J_per_m2": 2.49}, {"start": "the potential's lowest", "cells": 4, "cut": "another, which is stepped", "work_J_per_m2": 2.43, "ended": "as the one given"}, {"start": "a shake of the best", "cells": 4, "cut": "another, which is stepped", "work_J_per_m2": 2.43}], "relaxed_slab_r2SCAN": {"slab_gap_eV": 0.0, "work_function_eV": {"upper_face": 3.96, "lower_face": 5.51}, "moment_muB_per_cell": 1.4, "outermost_atoms_of_the_upper_face": [{"element": "Al", "depth_ang": 0.0, "moved_outwards_ang": -0.08, "moved_sideways_ang": 0.0, "neighbours_ang": "3 P at 2.339", "bader_charge_e": 1.68, "moment_muB": 0.14}, {"element": "P", "depth_ang": 0.69, "moved_outwards_ang": 0.02, "moved_sideways_ang": 0.0, "neighbours_ang": "3 Al at 2.339, 1 Al at 2.399", "bader_charge_e": -2.17, "moment_muB": 0.0}], "outermost_atoms_of_the_lower_face": [{"element": "P", "depth_ang": 0.0, "moved_outwards_ang": -0.09, "moved_sideways_ang": 0.0, "neighbours_ang": "3 Al at 2.329", "bader_charge_e": -1.68, "moment_muB": 0.15}, {"element": "Al", "depth_ang": 0.66, "moved_outwards_ang": 0.04, "moved_sideways_ang": 0.0, "neighbours_ang": "3 P at 2.329, 1 P at 2.418", "bader_charge_e": 2.13, "moment_muB": -0.01}], "structure": {"cell_ang": [[3.871, 0.0, 0.0], [1.935, 3.352, 0.0], [0.0, 0.0, 29.1]], "atoms_ang": ["P 0.000 0.000 6.344", "Al 1.935 1.117 7.000", "P 1.935 1.117 9.419", "Al 3.871 2.235 10.182", "P 3.871 2.235 12.571", "Al 5.806 3.352 13.361", "P 5.806 3.352 15.731", "Al 7.741 4.470 16.521", "P 7.741 4.470 18.909", "Al 9.677 5.587 19.675", "P 9.677 5.587 22.073", "Al 11.612 6.704 22.762"]}}, "slab_in_the_wider_cell_r2SCAN": {"cell": "7.74 × 7.74 Å at 60°", "sort": "a stepped cut, which shares the atoms otherwise between the sides", "slab_gap_eV": 0.76, "ionisation_energy_of_the_highest_filled_level_which_may_be_a_surface_state_eV": {"upper_face": 4.98, "lower_face": 4.68}, "outermost_atoms_of_the_upper_face": [{"element": "P", "depth_ang": 0.0, "neighbours_ang": "2 Al at 2.284, 1 Al at 2.356", "bader_charge_e": -1.99}, {"element": "P", "depth_ang": 0.06, "neighbours_ang": "4 Al at 2.398", "bader_charge_e": -2.13}, {"element": "Al", "depth_ang": 0.09, "neighbours_ang": "2 P at 2.284, 1 P at 2.396", "bader_charge_e": 2.04}, {"element": "Al", "depth_ang": 2.35, "neighbours_ang": "2 P at 2.358, 2 P at 2.405", "bader_charge_e": 2.12}, {"element": "Al", "depth_ang": 2.46, "neighbours_ang": "3 P at 2.372, 1 P at 2.402", "bader_charge_e": 2.12}], "outermost_atoms_of_the_lower_face": [{"element": "Al", "depth_ang": 0.0, "neighbours_ang": "3 P at 2.307", "bader_charge_e": 1.92}, {"element": "P", "depth_ang": 0.74, "neighbours_ang": "3 Al at 2.325", "bader_charge_e": -1.98}, {"element": "P", "depth_ang": 0.87, "neighbours_ang": "1 Al at 2.307, 1 Al at 2.402, 2 Al at 2.438", "bader_charge_e": -2.08}, {"element": "Al", "depth_ang": 1.44, "neighbours_ang": "3 P at 2.402, 1 P at 2.447", "bader_charge_e": 2.11}, {"element": "Al", "depth_ang": 1.76, "neighbours_ang": "1 P at 2.325, 1 P at 2.347, 2 P at 2.438", "bader_charge_e": 2.1}], "structure": {"cell_ang": [[7.741, 0.0, 0.0], [3.871, 6.704, 0.0], [0.0, 0.0, 31.5]], "atoms_ang": ["P 1.848 1.068 8.609", "P 3.870 4.571 8.609", "P 5.892 1.068 8.609", "P 7.741 4.470 8.470", "Al -0.001 0.001 7.735", "Al 5.934 5.513 9.498", "Al 7.741 2.385 9.498", "Al 9.547 5.513 9.498", "P 3.870 2.235 11.619", "P 5.808 5.586 11.840", "P 7.741 2.238 11.840", "P 9.674 5.586 11.840", "Al 3.870 2.236 9.172", "Al 7.741 6.725 12.567", "Al 9.694 3.343 12.565", "Al 11.611 6.704 12.581", "P 5.805 3.352 14.941", "P 7.741 6.704 14.941", "P 9.676 3.352 14.941", "P 11.611 6.704 14.941", "Al 5.788 3.343 12.565", "Al 9.676 7.822 15.731", "Al 11.611 4.470 15.731", "Al 13.547 7.822 15.731", "P 7.741 4.470 18.102", "P 9.676 7.822 18.102", "P 11.611 4.470 18.102", "P 13.547 7.822 18.102", "Al 7.741 4.470 15.731", "Al 11.611 8.937 18.870", "Al 13.543 5.587 18.893", "Al 15.482 8.941 18.894", "P 9.694 5.576 21.276", "P 11.611 8.939 21.205", "P 13.529 5.576 21.276", "P 15.482 8.960 21.276", "Al 9.680 5.587 18.893", "Al 13.498 10.028 22.117", "Al 15.482 6.704 22.010", "Al 17.466 10.028 22.117", "P 11.611 6.914 24.466", "P 13.365 9.951 24.467", "P 15.482 6.704 24.411", "P 17.599 9.951 24.467", "Al 11.611 6.760 22.115", "Al 13.687 12.210 24.374", "Al 15.482 9.099 24.375", "Al 17.278 12.210 24.374"]}}, "notes_on_the_results": {"doubts": ["The narrow slab relaxed without the dipole correction, though its faces' levels differ by 1.6 eV. With it its ions would move a little, and those levels with them.", "The cut's two faces differ, and charge or a field can pass between them through so thin a slab. The work may then depend on its thickness. The rigid cut has no gap, as is usual for a polar cut, whose work may be much lower with a stepped cut in a larger cell than was searched."]}, "run_times": ["r²SCAN relaxation of the crystal, in VASP (2 atoms): 135 s on 16 vCPUs (AMD EPYC).", "a search of cuts and their faces on the learned potential PET-MAD (12 atoms): 142 s on 16 vCPUs (AMD EPYC).", "r²SCAN relaxation of a slab, in VASP, 4 runs (12 atoms): 167 to 552 s each on 16 vCPUs (AMD EPYC).", "r²SCAN trial of moments, in VASP (12 atoms): 623 s on 16 vCPUs (AMD EPYC).", "r²SCAN relaxation of a slab, from a shake, in VASP (12 atoms): 1,154 s on 16 vCPUs (AMD EPYC).", "r²SCAN single point of the closed cell, in VASP, 2 runs (12 atoms): 22 to 65 s each on 16 vCPUs (AMD EPYC).", "r²SCAN single point of a slab, in VASP, 4 runs (12 atoms): 313 to 565 s each on 16 vCPUs (AMD EPYC, Intel Xeon).", "r²SCAN single point of a partly opened cut, in VASP, 11 runs (12 atoms): 56 to 426 s each on 16 vCPUs (AMD EPYC, Intel Xeon).", "PBEsol relaxation of the crystal, in VASP (2 atoms): 14 s on 16 vCPUs (Intel Xeon).", "PBEsol single point of the closed cell, in VASP (12 atoms): 33 s on 16 vCPUs (AMD EPYC).", "PBEsol single point of a slab, in VASP, 4 runs (12 atoms): 118 to 148 s each on 16 vCPUs (AMD EPYC, Intel Xeon).", "PBEsol single point of a partly opened cut, in VASP (12 atoms): 32 s on 16 vCPUs (Intel Xeon).", "r²SCAN+rVV10 single point of the closed cell, in VASP (12 atoms): 36 s on 16 vCPUs (AMD EPYC).", "r²SCAN+rVV10 single point of a slab, in VASP, 4 runs (12 atoms): 310 to 470 s each on 16 vCPUs (AMD EPYC, Intel Xeon).", "r²SCAN+rVV10 single point of a partly opened cut, in VASP (12 atoms): 85 s on 16 vCPUs (AMD EPYC).", "HSE06 single point of the closed cell, in VASP (12 atoms): 63 s on 32 vCPUs (AMD EPYC).", "HSE06 single point of a slab, in VASP, 3 runs (12 to 48 atoms): 712 to 5,503 s each on 32 vCPUs (AMD EPYC).", "a search of faces in a wider cell on the learned potential PET-MAD, 8 runs (24 to 48 atoms): 753 to 5,032 s each on 16 vCPUs (AMD EPYC, Intel Xeon).", "r²SCAN relaxation of a slab, in VASP, 6 runs (48 atoms): 399 to 3,099 s each on 32 vCPUs (AMD EPYC, Intel Xeon).", "r²SCAN trial of moments, in VASP, 2 runs (48 atoms): 886 to 1,834 s each on 32 vCPUs (AMD EPYC, Intel Xeon).", "r²SCAN relaxation of a slab, from a shake, in VASP, 2 runs (48 atoms): 607 to 908 s each on 32 vCPUs (AMD EPYC).", "r²SCAN single point of a slab, in VASP, 6 runs (48 atoms): 210 to 1,917 s each on 32 vCPUs (AMD EPYC, Intel Xeon).", "PBEsol single point of a slab, in VASP, 3 runs (48 atoms): 281 to 791 s each on 32 vCPUs (AMD EPYC).", "r²SCAN+rVV10 single point of a slab, in VASP, 3 runs (48 atoms): 1,212 to 4,309 s each on 32 vCPUs (AMD EPYC, Intel Xeon).", "r²SCAN phonons and stiffness of the unstrained crystal, in VASP (32 atoms): 1,098 s on 32 vCPUs (AMD EPYC)."]}